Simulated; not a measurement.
{"material": "Pnnm PtGe₂(010) on P2₁2₁2 As₂SO₆(001)", "family": "metals on semiconductors and insulators", "design": {"substrate": "As2SO6", "film": "PtGe2", "fit": 1}, "method": "One abrupt interface between two stoichiometric slabs in vacuum, at 0 K, with the film strained to the substrate. Indices are on the axes of each space group's standard setting. Each crystal was relaxed beforehand in r²SCAN+rVV10 in VASP. The learned potential PET-MAD ranked its faces and endings, and with D3 chose the arrangement, and but for magnetic metals and some other magnets set the film's thinning and inner displacements and each slab's far face, which DFT holds as they are. r²SCAN+rVV10 in our DFT code (PAW, 480 eV, dipole correction) relaxed up to 6 Å on each side of the interface, and the same atoms of each slab alone, for up to three pairs of endings. The values are those of the pair with the highest work of separation less the cost of its two cuts, which is the potential's less what the bare slabs gain in DFT. Band edges are those of the unstrained bulk crystals in HSE06, plus any spin–orbit shift from r²SCAN in VASP, lined up by the atoms' potentials in each slab's middle, and followed to the interface along any field there.", "check_against_measurements": {"summary": "The barriers were compared with published measurements on 249 pairs, whatever face was measured and with a pair's two barriers related by its measured gap, and were 0.45 eV off for electrons and 0.53 for holes (root mean square), with the largest misses on wide gaps. Their differences between two substrates under one metal beat predicting none, though for electrons only narrowly without the gaps of over 5 eV, but those between two metals on one substrate didn't: they were 0.44 eV off against 0.38, though 70% of those measured at 0.2 eV or more had the right sign. The works were compared with those of 62 pairs, mostly from liquid drops on ceramics or glass and then raised by 28% (the median by which the solid metals' calculated surface energies exceed their liquids' measured surface tensions), and were 0.76 J/m² too high on average, most of all on nitrides, SiC and diamond, and their differences were worse than predicting none (1.04 against 0.54 J/m²). The dipole is unchecked. Where two metals' barriers were calculated to differ by 0.65 eV or more, the measured difference was typically a third of that, so a ranking of metals is the calculation's, and may not hold in real contacts. The 25 electron barriers that were calculated at 0.6 eV or less, with 1.5 eV or more for holes, were 0.5 eV too low on average. About a fifth of the library was added after this comparison: most of its magnets, ordered alloys and semimetals, every crystal of over 24 atoms, and those with Pr, Nd or a noble gas. Eleven electron barriers with those metals, seven of them Cr's, were then 0.77 eV off, or 0.43 without Cr on BN, which was 2.2 eV too low. Three more were stopped unfinished.", "properties": {"electron barrier": {"bar": "missed, with an error in a change of substrate of 0.63 eV, against a bar of 0.40 and 1.31 for predicting no change", "least_change_taken_as_resolved": "0.65 eV"}, "hole barrier": {"bar": "missed, with an error in a change of substrate of 0.80 eV, against a bar of 0.40 and 1.71 for predicting no change", "least_change_taken_as_resolved": "0.8 eV"}}, "failed": {"a barrier's change between two metals on one substrate": "an error of 0.44 eV, against a bar of 0.40 and 0.38 for predicting no change", "work of separation": "an error in a change of 1.04 J/m², against a bar of 0.45 and 0.54 for predicting no change"}}, "known_limit": "Against measurements of liquid metals on crystals with a gap, this method's works of separation did worse than predicting no change. They are those of ideal, clean faces, and can be many times the measured ones, above all on diamond, SiC and nitrides.", "warnings": ["Nothing tests how far the two crystals would react in time, or whether this interface could be grown. Other faces, endings or oxygen contents can give very different values."], "substrate": {"formula": "As2SO6", "space_group": "P2_12_12", "lattice_lengths_A": [4.614, 11.477, 4.665], "face": "(001)", "cells_in_the_ending": 1, "outer_planes_before_relaxing": "O₂, As₂S at 0.8 Å, O₂ at 1.1 Å, O₄ at 1.7 Å", "on_the_relaxed_bare_face": "each element's outermost atom lies at a depth of 0.0 Å for O, 0.8 Å for S and 0.8 Å for As", "hse06_gap_eV": 5.72, "r2scan_rvv10_gap_without_spin_orbit_coupling_eV": 4.84, "spin_orbit_coupling_included": true, "bare_ionisation_energy_eV": 7.86, "bare_electron_affinity_eV": 2.15}, "film": {"formula": "PtGe2", "space_group": "Pnnm", "lattice_lengths_A": [5.759, 6.216, 2.939], "face": "(010)", "cells_in_the_ending": 1, "outer_planes_before_relaxing": "Ge, Pt at 0.8 Å, Ge at 1.6 Å", "on_the_relaxed_bare_face": "each element's outermost atom lies at a depth of 0.0 Å for Ge and 1.0 Å for Pt", "note": "The lattice lengths are the unstrained crystal's, and the bare levels the strained film's.", "bare_work_function_eV": 4.57}, "fit": "6 cells of PtGe₂(010) on 2 of As₂SO₆(001), with [001] along [100], in 105.9 Å² and 216 atoms; the film is strained by +4.7% and −0.4% in the plane and −1.5% along its normal", "values": {"electron_barrier_eV": 2.2, "hole_barrier_eV": 3.52, "work_of_separation_J_per_m2": 0.3, "shortest_distance_across_A": 2.51, "interface_dipole_eV": 0.22}, "standard_errors": {}, "definitions": {"electron_barrier_eV": "The substrate's conduction edge less the Fermi level.", "hole_barrier_eV": "The Fermi level less the substrate's valence edge.", "work_of_separation_J_per_m2": "The energy to part the interface into two relaxed slabs, with the film still strained.", "shortest_distance_across_A": "The shortest distance between an atom of the substrate and one of the film.", "interface_dipole_eV": "How far joining raises the film's levels against the substrate's, from where a common vacuum level puts them."}, "search": ["the learned potential PET-MAD, with D3's dispersion, relaxed 32 placings, and has a work of separation of 0.36 J/m² for this one", "As₂SO₆ ends, before relaxing and in one cell of its face, in O₂, As₂S at 0.8 Å, O₂ at 1.1 Å, O₄ at 1.7 Å", "PtGe₂ ends, before relaxing and in one cell of its face, in Ge, Pt at 0.8 Å, Ge at 1.6 Å"], "other_endings": [], "bonding": "shortest distance across 2.51 Å (Ge–O, the film's atom first); contacts within 1.17 times their covalent radii and 0.7 Å of both atoms' shortest: none", "structure": {"cell_A": [[9.228, 0.0, 0.0], [0.0, 11.477, 0.0], [0.0, 0.0, 43.2]], "symbols": "O O S As As O O O O O O O O As As S O O O O S As As O O O O O O O O As As S O O O O S As As O O O O O O O O As As S O O O O S As As O O O O O O O O As As S O O O O S As As O O O O O O O O As As S O O O O S As As O O O O O O O O As As S O O O O S As As O O O O O O O O As As S O O O O S As As O O O O O O O O As As S O O Ge Pt Ge Ge Pt Ge Ge Pt Ge Ge Pt Ge Ge Pt Ge Ge Pt Ge Ge Pt Ge Ge Pt Ge Ge Pt Ge Ge Pt Ge Ge Pt Ge Ge Pt Ge Ge Pt Ge Ge Pt Ge Ge Pt Ge Ge Pt Ge Ge Pt Ge Ge Pt Ge Ge Pt Ge Ge Pt Ge Ge Pt Ge Ge Pt Ge Ge Pt Ge Ge Pt Ge", "substrate_atoms": 144, "positions_from_the_learned_potential_A": [[2.85, 4.64, 6.65], [1.69, 6.8, 6.64], [2.29, 5.74, 7.4], [3.34, 2.29, 7.44], [1.27, 9.22, 7.44], [0.4, 2.79, 7.7], [4.21, 8.74, 7.7], [3.41, 6.27, 8.31], [1.24, 5.24, 8.41], [1.09, 10.94, 8.29], [3.56, 0.54, 8.26], [2.7, 2.99, 8.95], [1.91, 8.48, 8.92], [1.04, 3.54, 9.21], [3.58, 7.93, 9.19], [0.0, 0.01, 9.22], [0.57, 1.08, 10.01], [4.02, 10.43, 10.0], [2.89, 4.67, 11.32], [1.73, 6.8, 11.31], [2.31, 5.74, 12.09], [3.38, 2.21, 12.16], [1.23, 9.27, 12.16], [0.43, 2.75, 12.44], [4.18, 8.73, 12.44], [3.38, 6.26, 13.03], [1.23, 5.21, 13.03], [1.08, 10.95, 13.06], [3.54, 0.53, 13.06], [2.74, 2.99, 13.65], [1.87, 8.48, 13.65], [1.08, 3.53, 13.93], [3.54, 7.95, 13.93], [0.0, 0.0, 14.0], [0.58, 1.07, 14.78], [4.04, 10.41, 14.78], [2.88, 4.67, 15.98], [1.73, 6.81, 15.98], [2.31, 5.74, 16.76], [3.38, 2.21, 16.82], [1.23, 9.27, 16.82], [0.43, 2.75, 17.1], [4.18, 8.73, 17.1], [3.38, 6.26, 17.7], [1.23, 5.21, 17.7], [1.08, 10.95, 17.72], [3.54, 0.53, 17.72], [2.74, 2.99, 18.32], [1.87, 8.48, 18.32], [1.08, 3.53, 18.59], [3.54, 7.95, 18.59], [0.0, 0.0, 18.66], [0.57, 1.06, 19.47], [4.04, 10.4, 19.45], [2.78, 4.53, 20.77], [1.7, 6.72, 20.69], [2.26, 5.67, 21.49], [3.34, 2.13, 21.84], [1.27, 9.25, 21.58], [0.45, 2.73, 21.86], [4.21, 8.67, 21.76], [3.39, 6.2, 22.38], [1.19, 5.24, 22.51], [1.07, 10.93, 22.56], [3.55, 0.64, 23.14], [2.67, 3.07, 23.21], [1.93, 8.44, 23.05], [0.98, 3.57, 23.36], [3.6, 7.86, 23.27], [9.1, 11.44, 23.33], [0.34, 1.05, 24.18], [4.37, 10.19, 24.3], [7.46, 4.64, 6.65], [6.31, 6.8, 6.64], [6.91, 5.74, 7.4], [7.96, 2.29, 7.44], [5.88, 9.22, 7.44], [5.01, 2.79, 7.7], [8.82, 8.74, 7.7], [8.02, 6.27, 8.31], [5.86, 5.24, 8.41], [5.7, 10.94, 8.29], [8.17, 0.54, 8.26], [7.31, 2.99, 8.95], [6.53, 8.48, 8.92], [5.65, 3.54, 9.21], [8.19, 7.93, 9.19], [4.62, 0.01, 9.22], [5.19, 1.08, 10.01], [8.63, 10.43, 10.0], [7.5, 4.67, 11.32], [6.34, 6.8, 11.31], [6.92, 5.74, 12.09], [8.0, 2.21, 12.16], [5.84, 9.27, 12.16], [5.05, 2.75, 12.44], [8.79, 8.73, 12.44], [8.0, 6.26, 13.03], [5.84, 5.21, 13.03], [5.69, 10.95, 13.06], [8.15, 0.53, 13.06], [7.35, 2.99, 13.65], [6.49, 8.48, 13.65], [5.69, 3.53, 13.93], [8.15, 7.95, 13.93], [4.61, 0.0, 14.0], [5.19, 1.07, 14.78], [8.65, 10.41, 14.78], [7.5, 4.67, 15.98], [6.34, 6.81, 15.98], [6.92, 5.74, 16.76], [8.0, 2.21, 16.82], [5.84, 9.27, 16.82], [5.05, 2.75, 17.1], [8.79, 8.73, 17.1], [8.0, 6.26, 17.7], [5.84, 5.21, 17.7], [5.69, 10.95, 17.72], [8.15, 0.53, 17.72], [7.35, 2.99, 18.32], [6.49, 8.48, 18.32], [5.69, 3.53, 18.59], [8.15, 7.95, 18.59], [4.61, 0.0, 18.66], [5.19, 1.07, 19.45], [8.65, 10.4, 19.44], [7.64, 4.72, 20.83], [6.39, 6.81, 20.8], [6.98, 5.75, 21.59], [8.01, 2.26, 21.51], [5.86, 9.2, 21.48], [5.0, 2.68, 22.01], [8.84, 8.72, 21.84], [7.95, 6.29, 22.62], [5.83, 5.16, 22.44], [5.51, 11.0, 22.26], [8.13, 0.49, 22.28], [7.38, 2.99, 23.06], [6.5, 8.55, 23.04], [5.76, 3.54, 23.39], [8.16, 8.08, 23.37], [4.78, 11.33, 23.53], [5.7, 0.77, 24.29], [8.44, 10.38, 24.06], [4.25, 9.71, 36.56], [5.79, 0.04, 35.99], [4.25, 1.87, 35.28], [5.79, 10.59, 33.71], [4.25, 2.98, 33.01], [5.79, 1.14, 32.22], [4.24, 9.74, 30.74], [5.79, 0.05, 29.91], [4.29, 1.98, 29.26], [5.78, 10.29, 27.63], [4.27, 2.98, 26.97], [5.66, 0.96, 26.35], [4.25, 3.97, 36.56], [5.79, 5.78, 35.99], [4.25, 7.61, 35.28], [5.79, 4.86, 33.71], [4.25, 8.72, 33.01], [5.79, 6.88, 32.22], [4.27, 4.01, 30.73], [5.78, 5.89, 29.92], [4.21, 7.74, 29.26], [5.74, 4.92, 27.58], [3.92, 8.66, 27.01], [5.79, 7.21, 26.59], [7.32, 9.71, 36.56], [8.86, 0.04, 35.99], [7.33, 1.87, 35.28], [8.87, 10.59, 33.71], [7.33, 2.98, 33.01], [8.87, 1.14, 32.22], [7.36, 9.75, 30.73], [8.87, 0.16, 29.92], [7.27, 1.97, 29.26], [8.95, 10.68, 27.59], [7.01, 2.91, 26.96], [8.9, 1.46, 26.54], [7.32, 3.97, 36.56], [8.86, 5.78, 35.99], [7.33, 7.61, 35.28], [8.87, 4.86, 33.71], [7.33, 8.72, 33.01], [8.87, 6.88, 32.22], [7.3, 4.0, 30.71], [8.87, 5.8, 29.9], [7.37, 7.72, 29.28], [8.85, 4.49, 27.65], [7.64, 8.68, 27.01], [9.02, 6.69, 26.52], [1.17, 9.71, 36.56], [2.71, 0.04, 35.99], [1.17, 1.87, 35.28], [2.71, 10.59, 33.71], [1.18, 2.98, 33.01], [2.72, 1.14, 32.22], [1.16, 9.76, 30.74], [2.72, 0.13, 29.95], [1.2, 2.01, 29.28], [2.61, 10.6, 27.66], [1.51, 2.97, 27.02], [2.84, 1.11, 26.24], [1.17, 3.97, 36.56], [2.71, 5.78, 35.99], [1.17, 7.61, 35.28], [2.71, 4.86, 33.71], [1.18, 8.72, 33.01], [2.72, 6.88, 32.22], [1.2, 4.01, 30.74], [2.74, 5.85, 29.96], [1.18, 7.71, 29.29], [2.83, 4.96, 27.6], [1.17, 8.69, 27.0], [2.56, 6.84, 26.0]], "relaxed_positions_A": [[2.85, 4.64, 6.65], [1.69, 6.8, 6.64], [2.29, 5.74, 7.4], [3.34, 2.29, 7.44], [1.27, 9.22, 7.44], [0.4, 2.79, 7.7], [4.21, 8.74, 7.7], [3.41, 6.27, 8.31], [1.24, 5.24, 8.41], [1.09, 10.94, 8.29], [3.56, 0.54, 8.26], [2.7, 2.99, 8.95], [1.91, 8.48, 8.92], [1.04, 3.54, 9.21], [3.58, 7.93, 9.19], [0.0, 0.01, 9.22], [0.57, 1.08, 10.01], [4.02, 10.43, 10.0], [2.89, 4.67, 11.32], [1.73, 6.8, 11.31], [2.31, 5.74, 12.09], [3.38, 2.21, 12.16], [1.23, 9.27, 12.16], [0.43, 2.75, 12.44], [4.18, 8.73, 12.44], [3.38, 6.26, 13.03], [1.23, 5.21, 13.03], [1.08, 10.95, 13.06], [3.54, 0.53, 13.06], [2.74, 2.99, 13.65], [1.87, 8.48, 13.65], [1.08, 3.53, 13.93], [3.54, 7.95, 13.93], [0.0, 0.0, 14.0], [0.58, 1.07, 14.78], [4.04, 10.41, 14.78], [2.88, 4.67, 15.98], [1.73, 6.81, 15.98], [2.31, 5.74, 16.76], [3.38, 2.21, 16.82], [1.23, 9.27, 16.82], [0.43, 2.75, 17.1], [4.18, 8.73, 17.1], [3.38, 6.26, 17.7], [1.23, 5.21, 17.7], [1.08, 10.95, 17.72], [3.54, 0.53, 17.72], [2.74, 2.99, 18.32], [1.87, 8.48, 18.32], [1.08, 3.53, 18.59], [3.54, 7.95, 18.59], [0.0, 0.0, 18.66], [0.58, 1.07, 19.44], [4.03, 10.41, 19.44], [2.86, 4.62, 20.68], [1.75, 6.79, 20.7], [2.33, 5.71, 21.47], [3.41, 2.21, 21.61], [1.3, 9.33, 21.61], [0.47, 2.74, 21.88], [4.2, 8.66, 21.72], [3.44, 6.21, 22.38], [1.26, 5.21, 22.44], [1.09, 10.94, 22.66], [3.59, 0.55, 22.55], [2.76, 2.99, 23.1], [1.95, 8.47, 23.05], [1.1, 3.54, 23.36], [3.62, 7.91, 23.28], [9.08, 11.46, 23.37], [0.27, 1.08, 24.22], [4.29, 10.32, 24.08], [7.46, 4.64, 6.65], [6.31, 6.8, 6.64], [6.91, 5.74, 7.4], [7.96, 2.29, 7.44], [5.88, 9.22, 7.44], [5.01, 2.79, 7.7], [8.82, 8.74, 7.7], [8.02, 6.27, 8.31], [5.86, 5.24, 8.41], [5.7, 10.94, 8.29], [8.17, 0.54, 8.26], [7.31, 2.99, 8.95], [6.53, 8.48, 8.92], [5.65, 3.54, 9.21], [8.19, 7.93, 9.19], [4.62, 0.01, 9.22], [5.19, 1.08, 10.01], [8.63, 10.43, 10.0], [7.5, 4.67, 11.32], [6.34, 6.8, 11.31], [6.92, 5.74, 12.09], [8.0, 2.21, 12.16], [5.84, 9.27, 12.16], [5.05, 2.75, 12.44], [8.79, 8.73, 12.44], [8.0, 6.26, 13.03], [5.84, 5.21, 13.03], [5.69, 10.95, 13.06], [8.15, 0.53, 13.06], [7.35, 2.99, 13.65], [6.49, 8.48, 13.65], [5.69, 3.53, 13.93], [8.15, 7.95, 13.93], [4.61, 0.0, 14.0], [5.19, 1.07, 14.78], [8.65, 10.41, 14.78], [7.5, 4.67, 15.98], [6.34, 6.81, 15.98], [6.92, 5.74, 16.76], [8.0, 2.21, 16.82], [5.84, 9.27, 16.82], [5.05, 2.75, 17.1], [8.79, 8.73, 17.1], [8.0, 6.26, 17.7], [5.84, 5.21, 17.7], [5.69, 10.95, 17.72], [8.15, 0.53, 17.72], [7.35, 2.99, 18.32], [6.49, 8.48, 18.32], [5.69, 3.53, 18.59], [8.15, 7.95, 18.59], [4.61, 0.0, 18.66], [5.19, 1.07, 19.44], [8.65, 10.41, 19.44], [7.51, 4.63, 20.78], [6.28, 6.72, 20.74], [6.94, 5.72, 21.55], [8.03, 2.25, 21.54], [5.85, 9.16, 21.41], [5.07, 2.77, 21.87], [8.87, 8.76, 21.8], [8.05, 6.32, 22.4], [5.94, 5.2, 22.59], [5.67, 10.92, 22.13], [8.18, 0.49, 22.26], [7.41, 2.95, 23.08], [6.5, 8.49, 22.97], [5.75, 3.46, 23.38], [8.16, 8.05, 23.29], [4.78, 11.4, 23.27], [5.53, 0.94, 23.98], [8.4, 10.39, 24.07], [4.24, 9.73, 36.59], [5.78, 0.06, 36.02], [4.24, 1.89, 35.31], [5.78, 10.61, 33.74], [4.24, 3.0, 33.04], [5.78, 1.16, 32.25], [4.22, 9.74, 30.77], [5.73, 0.07, 29.92], [4.23, 1.99, 29.28], [5.76, 10.23, 27.68], [4.23, 3.01, 27.05], [5.59, 0.97, 26.5], [4.24, 3.99, 36.59], [5.78, 5.8, 36.02], [4.24, 7.63, 35.31], [5.78, 4.88, 33.74], [4.24, 8.74, 33.04], [5.78, 6.9, 32.25], [4.26, 4.02, 30.74], [5.76, 5.92, 29.91], [4.19, 7.76, 29.3], [5.75, 4.89, 27.6], [3.88, 8.61, 27.02], [5.77, 7.13, 26.63], [7.31, 9.73, 36.59], [8.85, 0.06, 36.02], [7.32, 1.89, 35.31], [8.85, 10.61, 33.74], [7.32, 3.0, 33.04], [8.86, 1.16, 32.25], [7.34, 9.78, 30.74], [8.89, 0.18, 29.93], [7.26, 1.97, 29.33], [8.89, 10.62, 27.66], [7.01, 2.88, 27.01], [8.88, 1.38, 26.67], [7.31, 3.99, 36.59], [8.85, 5.8, 36.02], [7.32, 7.63, 35.31], [8.85, 4.88, 33.74], [7.32, 8.74, 33.04], [8.86, 6.9, 32.25], [7.29, 4.02, 30.73], [8.87, 5.8, 29.92], [7.38, 7.73, 29.32], [8.87, 4.52, 27.65], [7.64, 8.62, 27.01], [9.05, 6.71, 26.41], [1.16, 9.73, 36.59], [2.7, 0.06, 36.02], [1.16, 1.89, 35.31], [2.7, 10.61, 33.74], [1.17, 3.0, 33.04], [2.7, 1.16, 32.25], [1.15, 9.75, 30.75], [2.69, 0.11, 30.0], [1.22, 2.02, 29.32], [2.66, 10.64, 27.69], [1.51, 2.9, 27.06], [2.87, 1.1, 26.12], [1.16, 3.99, 36.59], [2.7, 5.8, 36.02], [1.16, 7.63, 35.31], [2.7, 4.88, 33.74], [1.17, 8.74, 33.04], [2.7, 6.9, 32.25], [1.19, 4.02, 30.77], [2.72, 5.86, 29.98], [1.16, 7.72, 29.29], [2.72, 4.95, 27.65], [1.17, 8.74, 27.06], [2.46, 6.81, 26.01]], "largest_force_eV_per_A": 0.186}, "run_times": ["structure search with the learned potential PET-MAD and D3 (216 atoms): 706 s on 16 vCPUs (Intel Xeon).", "r²SCAN+rVV10 potentials and edges of a bulk crystal in our DFT code (18 atoms): 10 s on 16 vCPUs (Intel Xeon).", "HSE06 band edges of a bulk crystal in our DFT code (18 atoms): 16 s on 16 vCPUs (AMD EPYC).", "r²SCAN+rVV10 relaxation of a slab in our DFT code, 3 runs (72 to 216 atoms): 87 to 1,291 s each on 16 vCPUs (AMD EPYC, Intel Xeon).", "r²SCAN+rVV10 single point of a slab in our DFT code (216 atoms): 364 s on 60 vCPUs (Intel Xeon).", "r²SCAN+rVV10 single point of a slab in our DFT code, 2 runs (72 to 144 atoms): 170 to 178 s each on 16 vCPUs (Intel Xeon)."]}